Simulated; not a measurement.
{"series": "Reactions with Al(CH3)3 in the gas: exchange of ligands, by its Al–CH3, at a precursor's MeCp", "what_changes": "the precursor, which may be a fragment of one or the product of its earlier exchanges, and may never have been made", "about": "These values are gathered from the members' own records, and the series may have further members that aren't given here. A pair of members is compared in the methods that have both. The methods disagree on it if two put it in opposite orders, each by more than any stated margin, and it's otherwise too close to tell if one is within that margin. Signs are counted likewise. A percentage is null where the mean size is within the margin. Agreement between methods doesn't show that they're right.", "quantities": [{"quantity": "the reaction's enthalpy at 298 K, in kJ/mol", "methods_and_checks": ["Single points in def2-TZVPD in PySCF, on ωB97X-D3(BJ) structures (or in a few cases ωB97X-V's) that the learned potential OrbMol-v2 proposed, with harmonic thermal terms. Each is one reaction of free molecules in the gas, which was listed by rule, and the pair may react faster in another way. Against measurements on small molecules, ωB97M-V missed three of our five marks. Its reaction enthalpies are off by 7 kJ/mol on average (8%) in 27 cases with no transition metal, which passed, and by 20 (24%) in 14 with one, which missed. Its 16 rates of abstraction are off threefold on average, which passed. Its 12 other rates are off twentyfold, and their changes between like cases by 106%, which missed. The worst are its only two of transition metals: Ti(NMe2)4 with NH3 is ten million times too slow, for no known reason, and Fe(CO)4 with H2, which changes spin, 20,000 times too fast. Its 20 activation energies are off by 7 kJ/mol (42%), which missed. In that order CCSD(T), which lacks that Ti case, is off by 6%, 16%, elevenfold, eightfold and 21%. Four more cases have no calculated rate. Nearly all the rates are of silanes and germanes, and none is of Mo, W, Ru, Rh or Ir, nor of an exchange between centres, a silylation, an addition to an oxo or a transfer of O."], "members": [{"member": "Ir(MeCp)(chd) + Al(CH3)3 → Ir(CH3)(chd) + Al(MeCp)(CH3)2 (MeCp is methylcyclopentadienyl, C6H7) (chd is 1,3-cyclohexadiene, C6H8)", "ωB97M-V": 185.0, "PW6B95-D3(BJ)": 170.4, "PBE0-D3(BJ)": 175.3, "r²SCAN-D4": 161.6}, {"member": "Ir(MeCp)(cod) + Al(CH3)3 → Ir(CH3)(cod) + Al(MeCp)(CH3)2 (MeCp is methylcyclopentadienyl, C6H7) (cod is 1,5-cyclooctadiene, C8H12)", "note": "Its own record has doubts.", "ωB97M-V": 183.3, "PW6B95-D3(BJ)": 166.3, "PBE0-D3(BJ)": 171.8, "r²SCAN-D4": 159.8}, {"member": "Pt(MeCp)(CH3)3 + Al(CH3)3 → Pt(CH3)4 + Al(MeCp)(CH3)2 (MeCp is methylcyclopentadienyl, C6H7)", "ωB97M-V": 132.3, "PW6B95-D3(BJ)": 122.6, "PBE0-D3(BJ)": 123.4, "r²SCAN-D4": 118.1}, {"member": "Rh(MeCp)(chd) + Al(CH3)3 → Rh(CH3)(chd) + Al(MeCp)(CH3)2 (MeCp is methylcyclopentadienyl, C6H7) (chd is 1,3-cyclohexadiene, C6H8)", "ωB97M-V": 184.6, "PW6B95-D3(BJ)": 176.6, "PBE0-D3(BJ)": 182.2, "r²SCAN-D4": 182.2}, {"member": "Ru(MeCp)2 + Al(CH3)3 → Ru(MeCp)(CH3) + Al(MeCp)(CH3)2 (MeCp is methylcyclopentadienyl, C6H7)", "note": "Its own record has doubts.", "ωB97M-V": 300.5, "PW6B95-D3(BJ)": 294.0, "PBE0-D3(BJ)": 297.0, "r²SCAN-D4": 291.4}, {"member": "Sc(MeCp)3 + Al(CH3)3 → Sc(MeCp)2(CH3) + Al(MeCp)(CH3)2 (MeCp is methylcyclopentadienyl, C6H7)", "note": "Its own record has doubts.", "ωB97M-V": 47.7, "PW6B95-D3(BJ)": 56.0, "PBE0-D3(BJ)": 46.9, "r²SCAN-D4": 48.2}], "agreement": {"margin": 4.0, "all methods": {"on_each_member's_sign": {"agree": 6, "disagree": 0}, "on_each_pair's_order": {"agree": 12, "disagree": 0, "too_close_to_tell": 3}}, "PW6B95-D3(BJ) against ωB97M-V": {"on_each_member's_sign": {"agree": 6, "disagree": 0}, "on_each_pair's_order": {"agree": 12, "disagree": 0, "too_close_to_tell": 3}, "mean_difference": -7.92, "mean_absolute_difference_as_percent_of_the_mean_size": 6.2, "mean_absolute_difference_in_changes_between_members_as_percent_of_their_mean_size": 10.7}, "PBE0-D3(BJ) against ωB97M-V": {"on_each_member's_sign": {"agree": 6, "disagree": 0}, "on_each_pair's_order": {"agree": 12, "disagree": 0, "too_close_to_tell": 3}, "mean_difference": -6.13, "mean_absolute_difference_as_percent_of_the_mean_size": 3.6, "mean_absolute_difference_in_changes_between_members_as_percent_of_their_mean_size": 5.7}, "r²SCAN-D4 against ωB97M-V": {"on_each_member's_sign": {"agree": 6, "disagree": 0}, "on_each_pair's_order": {"agree": 12, "disagree": 0, "too_close_to_tell": 3}, "mean_difference": -12.0, "mean_absolute_difference_as_percent_of_the_mean_size": 7.1, "mean_absolute_difference_in_changes_between_members_as_percent_of_their_mean_size": 13.2}}}, {"quantity": "the enthalpy of the fastest path's highest saddle over the free reactants at 298 K, in kJ/mol", "methods_and_checks": ["Single points in def2-TZVPD in PySCF, on ωB97X-D3(BJ) structures (or in a few cases ωB97X-V's) that the learned potential OrbMol-v2 proposed, with harmonic thermal terms. Each is one reaction of free molecules in the gas, which was listed by rule, and the pair may react faster in another way. Against measurements on small molecules, ωB97M-V missed three of our five marks. Its reaction enthalpies are off by 7 kJ/mol on average (8%) in 27 cases with no transition metal, which passed, and by 20 (24%) in 14 with one, which missed. Its 16 rates of abstraction are off threefold on average, which passed. Its 12 other rates are off twentyfold, and their changes between like cases by 106%, which missed. The worst are its only two of transition metals: Ti(NMe2)4 with NH3 is ten million times too slow, for no known reason, and Fe(CO)4 with H2, which changes spin, 20,000 times too fast. Its 20 activation energies are off by 7 kJ/mol (42%), which missed. In that order CCSD(T), which lacks that Ti case, is off by 6%, 16%, elevenfold, eightfold and 21%. Four more cases have no calculated rate. Nearly all the rates are of silanes and germanes, and none is of Mo, W, Ru, Rh or Ir, nor of an exchange between centres, a silylation, an addition to an oxo or a transfer of O."], "members": [{"member": "Ir(MeCp)(chd) + Al(CH3)3 → Ir(CH3)(chd) + Al(MeCp)(CH3)2 (MeCp is methylcyclopentadienyl, C6H7) (chd is 1,3-cyclohexadiene, C6H8)", "ωB97M-V": 85.4, "PW6B95-D3(BJ)": 73.3, "PBE0-D3(BJ)": 79.5, "r²SCAN-D4": 71.0}, {"member": "Ir(MeCp)(cod) + Al(CH3)3 → Ir(CH3)(cod) + Al(MeCp)(CH3)2 (MeCp is methylcyclopentadienyl, C6H7) (cod is 1,5-cyclooctadiene, C8H12)", "note": "Its own record has doubts.", "ωB97M-V": 42.9, "PW6B95-D3(BJ)": 32.7, "PBE0-D3(BJ)": 30.4, "r²SCAN-D4": 16.8}, {"member": "Rh(MeCp)(chd) + Al(CH3)3 → Rh(CH3)(chd) + Al(MeCp)(CH3)2 (MeCp is methylcyclopentadienyl, C6H7) (chd is 1,3-cyclohexadiene, C6H8)", "ωB97M-V": 58.8, "PW6B95-D3(BJ)": 49.1, "PBE0-D3(BJ)": 55.6, "r²SCAN-D4": 50.2}, {"member": "Ru(MeCp)2 + Al(CH3)3 → Ru(MeCp)(CH3) + Al(MeCp)(CH3)2 (MeCp is methylcyclopentadienyl, C6H7)", "note": "Its own record has doubts.", "ωB97M-V": 135.6, "PW6B95-D3(BJ)": 127.0, "PBE0-D3(BJ)": 131.8, "r²SCAN-D4": 125.7}, {"member": "Sc(MeCp)3 + Al(CH3)3 → Sc(MeCp)2(CH3) + Al(MeCp)(CH3)2 (MeCp is methylcyclopentadienyl, C6H7)", "note": "Its own record has doubts.", "ωB97M-V": -2.7, "PW6B95-D3(BJ)": -10.6, "PBE0-D3(BJ)": 0.7, "r²SCAN-D4": 0.0}], "agreement": {"margin": 4.0, "all methods": {"on_each_member's_sign": {"agree": 4, "disagree": 0, "too_close_to_tell": 1}, "on_each_pair's_order": {"agree": 10, "disagree": 0}}, "PW6B95-D3(BJ) against ωB97M-V": {"on_each_member's_sign": {"agree": 4, "disagree": 0, "too_close_to_tell": 1}, "on_each_pair's_order": {"agree": 10, "disagree": 0}, "mean_difference": -9.7, "mean_absolute_difference_as_percent_of_the_mean_size": 14.9, "mean_absolute_difference_in_changes_between_members_as_percent_of_their_mean_size": 3.1}, "PBE0-D3(BJ) against ωB97M-V": {"on_each_member's_sign": {"agree": 4, "disagree": 0, "too_close_to_tell": 1}, "on_each_pair's_order": {"agree": 10, "disagree": 0}, "mean_difference": -4.4, "mean_absolute_difference_as_percent_of_the_mean_size": 8.9, "mean_absolute_difference_in_changes_between_members_as_percent_of_their_mean_size": 10.8}, "r²SCAN-D4 against ωB97M-V": {"on_each_member's_sign": {"agree": 4, "disagree": 0, "too_close_to_tell": 1}, "on_each_pair's_order": {"agree": 10, "disagree": 0}, "mean_difference": -11.3, "mean_absolute_difference_as_percent_of_the_mean_size": 19.0, "mean_absolute_difference_in_changes_between_members_as_percent_of_their_mean_size": 19.9}}}]}